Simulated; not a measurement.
{"formula": "Ra3In2MoO9", "space_group": "P-3m1", "property": "band gap", "method": {"name": "HSE06, without phonons or spin–orbit coupling, but for the values that name the coupling", "program": "dft", "known_error": "In our tests on 25 oxides of early transition metals to which it gave 2 to 4 eV, HSE06 missed the measured gap, mostly an edge of absorption, by 0.4 eV on average, and was usually too wide."}, "notes": ["The change that spin–orbit coupling makes to the gap is from HSE06 made self-consistent with it.", "The remaining notes are on the crystal's structure and ground state.", "Nearly all the compounds of Ra from which the hull is built are copies of like elements' compounds, so a missing competing phase is likelier than usual."], "structure": {"cell": {"a": 5.958, "c": 7.288}, "sites": [["Ra", "1a", 0, 0, 0], ["Ra", "2d", "1/3", "2/3", 0.3203], ["In", "2d", "1/3", "2/3", 0.8352], ["Mo", "1b", 0, 0, 0.5], ["O", "3e", 0.5, 0, 0], ["O", "6i", 0.1542, 0.8458, 0.6511]], "relaxed_in": "r²SCAN", "starting_structure": "a guess, made by putting other elements into another crystal's structure, with its cell estimated from like compounds, by learned potentials and a fit to DFT's volumes"}, "values": {"band_gap_eV": 3.02, "gap_type": "indirect", "valence_top_at": "Γ", "conduction_bottom_at": "L", "least_direct_gap_eV": 3.1, "least_direct_gap_at": "Γ", "band_gap_with_spin_orbit_eV": 2.92, "least_direct_gap_with_spin_orbit_eV": 3.01}, "ground_state": {"method": "r²SCAN", "program": "dft", "energy_above_hull_meV_per_atom": 0, "band_gap_eV": 2.05, "band_gap_with_spin_orbit_eV": 1.98, "magnetic_order": "none"}, "run_times": {"this_property": ["HSE06 single point with band energies (15 atoms, 4×4×4 k-mesh, bands at 2 k-points): 38 s on 32 vCPUs (Intel Xeon).", "HSE06 single point with band energies (15 atoms, 18 k-points, bands at 1 k-point): 20 s on 16 vCPUs (Intel Xeon).", "HSE06+SOC single point with band energies (15 atoms, 18 k-points, bands at 1 k-point): 8.3 min on 32 vCPUs (Intel Xeon).", "Together these used 4.9 vCPU-hours."]}}